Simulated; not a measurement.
{"material": "Fd-3m LiZn(100) on I-42m Ag₂BaGeS₄(001)", "family": "metals on semiconductors and insulators", "design": {"substrate": "Ag2BaGeS4", "film": "LiZn", "fit": 1}, "method": "One abrupt interface between two stoichiometric slabs in vacuum, at 0 K, with the film strained to the substrate. Indices are on the axes of each space group's standard setting. Each crystal was relaxed beforehand in r²SCAN+rVV10 in VASP. The learned potential PET-MAD ranked its faces and endings, and with D3 chose the arrangement, and but for magnetic metals and some other magnets set the film's thinning and inner displacements and each slab's far face, which DFT holds as they are. r²SCAN+rVV10 in our DFT code (PAW, 480 eV, dipole correction) relaxed up to 6 Å on each side of the interface, and the same atoms of each slab alone, for up to three pairs of endings. The values are those of the pair with the highest work of separation less the cost of its two cuts, which is the potential's less what the bare slabs gain in DFT. Band edges are those of the unstrained bulk crystals in HSE06, plus any spin–orbit shift from r²SCAN in VASP, lined up by the atoms' potentials in each slab's middle, and followed to the interface along any field there.", "check_against_measurements": {"summary": "The barriers were compared with published measurements on 249 pairs, whatever face was measured and with a pair's two barriers related by its measured gap, and were 0.45 eV off for electrons and 0.53 for holes (root mean square), with the largest misses on wide gaps. Their differences between two substrates under one metal beat predicting none, though for electrons only narrowly without the gaps of over 5 eV, but those between two metals on one substrate didn't: they were 0.44 eV off against 0.38, though 70% of those measured at 0.2 eV or more had the right sign. The works were compared with those of 62 pairs, mostly from liquid drops on ceramics or glass and then raised by 28% (the median by which the solid metals' calculated surface energies exceed their liquids' measured surface tensions), and were 0.76 J/m² too high on average, most of all on nitrides, SiC and diamond, and their differences were worse than predicting none (1.04 against 0.54 J/m²). The dipole is unchecked. Where two metals' barriers were calculated to differ by 0.65 eV or more, the measured difference was typically a third of that, so a ranking of metals is the calculation's, and may not hold in real contacts. The 25 electron barriers that were calculated at 0.6 eV or less, with 1.5 eV or more for holes, were 0.5 eV too low on average. About a fifth of the library was added after this comparison: most of its magnets, ordered alloys and semimetals, every crystal of over 24 atoms, and those with Pr, Nd or a noble gas. Eleven electron barriers with those metals, seven of them Cr's, were then 0.77 eV off, or 0.43 without Cr on BN, which was 2.2 eV too low. Three more were stopped unfinished.", "properties": {"electron barrier": {"bar": "missed, with an error in a change of substrate of 0.63 eV, against a bar of 0.40 and 1.31 for predicting no change", "least_change_taken_as_resolved": "0.65 eV"}, "hole barrier": {"bar": "missed, with an error in a change of substrate of 0.80 eV, against a bar of 0.40 and 1.71 for predicting no change", "least_change_taken_as_resolved": "0.8 eV"}}, "failed": {"a barrier's change between two metals on one substrate": "an error of 0.44 eV, against a bar of 0.40 and 0.38 for predicting no change", "work of separation": "an error in a change of 1.04 J/m², against a bar of 0.45 and 0.54 for predicting no change"}}, "known_limit": "Against measurements of liquid metals on crystals with a gap, this method's works of separation did worse than predicting no change. They are those of ideal, clean faces, and can be many times the measured ones, above all on diamond, SiC and nitrides. Our DFT code often warns that a k-mesh, which is shifted off Γ, lacks the crystal's symmetry. For 107 bulk crystals with that warning, the HSE06 gaps were within 0.1 eV of VASP's. Its effect on the slabs is untested.", "warnings": ["Nothing tests how far the two crystals would react in time, or whether this interface could be grown. Other faces, endings or oxygen contents can give very different values."], "caution": "Some of these results are doubtful; see the notes after them.", "substrate": {"formula": "Ag2BaGeS4", "space_group": "I-42m", "lattice_lengths_A": [6.813, 6.813, 8.001], "face": "(001)", "cells_in_the_ending": 1, "outer_planes_before_relaxing": "Ag, S₂ at 0.7 Å, BaGe at 2.0 Å (the cut goes through a plane of Ag₂, and leaves it partly filled, with Ag)", "on_the_relaxed_bare_face": "each element's outermost atom lies at a depth of 0.0 Å for S, 0.1 Å for Ag, 1.2 Å for Ge and 1.4 Å for Ba", "hse06_gap_eV": 1.63, "r2scan_rvv10_gap_without_spin_orbit_coupling_eV": 0.98, "spin_orbit_coupling_included": true, "bare_ionisation_energy_eV": 5.38, "bare_electron_affinity_eV": 3.75}, "film": {"formula": "LiZn", "space_group": "Fd-3m", "lattice_lengths_A": [6.076, 6.076, 6.076], "face": "(100)", "cells_in_the_ending": 1, "outer_planes_before_relaxing": "LiZn, LiZn at 1.5 Å", "on_the_relaxed_bare_face": "each element's outermost atom lies at a depth of 0.0 Å for Li and 0.5 Å for Zn", "note": "The lattice lengths are the unstrained crystal's, and the bare levels the strained film's.", "bare_work_function_eV": 3.35}, "fit": "5 cells of LiZn(100) on 2 of Ag₂BaGeS₄(001), with [01-3] along [1-10], in 92.8 Å² and 176 atoms; the film is strained by +0.3% and +0.3% in the plane and −0.2% along its normal", "values": {"electron_barrier_eV": 0.27, "hole_barrier_eV": 1.35, "work_of_separation_J_per_m2": 0.9, "shortest_distance_across_A": 2.39, "interface_dipole_eV": -0.68}, "standard_errors": {"electron_barrier_eV": 0.2, "hole_barrier_eV": 0.2, "interface_dipole_eV": 0.2}, "definitions": {"electron_barrier_eV": "The substrate's conduction edge less the Fermi level.", "hole_barrier_eV": "The Fermi level less the substrate's valence edge.", "work_of_separation_J_per_m2": "The energy to part the interface into two relaxed slabs, with the film still strained.", "shortest_distance_across_A": "The shortest distance between an atom of the substrate and one of the film.", "interface_dipole_eV": "How far joining raises the film's levels against the substrate's, from where a common vacuum level puts them.", "standard_errors": "Rough allowances for tied endings, a field in a slab, charge in r²SCAN's bands or a semimetal's gap on the k-mesh. They aren't statistical, and leave out the method's own error."}, "search": ["the learned potential PET-MAD, with D3's dispersion, relaxed 32 placings, and has a work of separation of 0.99 J/m² for this one", "Ag₂BaGeS₄ ends, before relaxing and in one cell of its face, in Ag, S₂ at 0.7 Å, BaGe at 2.0 Å (the cut goes through a plane of Ag₂, and leaves it partly filled, with Ag)", "LiZn ends, before relaxing and in one cell of its face, in LiZn, LiZn at 1.5 Å"], "other_endings": [], "bonding": "shortest distance across 2.39 Å (Li–S, the film's atom first); contacts within 1.17 times their covalent radii and 0.7 Å of both atoms' shortest: Li–S 6.5 per nm² at 2.39–2.72 Å, Zn–Ag 5.4 per nm² at 2.52–2.67 Å, Zn–S 1.1 per nm² at 2.57 Å, Li–Ag 7.5 per nm² at 2.61–3.14 Å", "structure": {"cell_A": [[6.813, 6.813, 0.0], [-6.813, 6.813, 0.0], [0.0, 0.0, 50.4]], "symbols": "Ag S S Ba Ge S S Ag Ag S S Ba Ge S S Ag Ag S S Ba Ge S S Ag Ag S S Ba Ge S S Ag Ag S S Ba Ge S S Ag Ag S S Ba Ge S S Ag Ag S S Ba Ge S S Ag Ag S S Ba Ge S S Ag Ag S S Ba Ge S S Ag Ag S S Ba Ge S S Ag Ag S S Ba Ge S S Ag Ag S S Ba Ge S S Ag Li Zn Li Zn Li Zn Li Zn Li Zn Li Zn Li Zn Li Zn Li Zn Li Zn Li Zn Li Zn Li Zn Li Zn Li Zn Li Zn Li Zn Li Zn Li Zn Li Zn Li Zn Li Zn Li Zn Li Zn Li Zn Li Zn Li Zn Li Zn Li Zn Li Zn Li Zn Li Zn Li Zn Li Zn Li Zn Li Zn Li Zn Li Zn Li Zn Li Zn", "substrate_atoms": 96, "positions_from_the_learned_potential_A": [[-0.01, 3.42, 7.52], [-1.28, 12.24, 7.42], [1.26, 1.41, 7.43], [3.41, 3.41, 8.86], [-0.01, 0.01, 8.6], [-1.31, 8.07, 9.93], [1.31, 5.57, 9.91], [-3.41, 6.81, 10.73], [-0.0, 10.23, 10.62], [2.09, 2.12, 11.5], [-2.1, 11.51, 11.5], [0.0, 0.0, 12.73], [3.41, 3.41, 12.73], [2.11, 4.7, 13.98], [-2.11, 8.93, 13.98], [0.0, 3.41, 14.73], [-3.41, 6.81, 14.73], [5.52, 5.52, 15.48], [1.29, 1.29, 15.48], [3.41, 3.41, 16.73], [0.0, 0.0, 16.73], [-1.29, 8.11, 17.98], [1.29, 5.52, 17.98], [-3.41, 6.81, 18.73], [0.0, 3.41, 18.73], [2.11, 2.11, 19.48], [-2.11, 11.51, 19.48], [0.0, 0.0, 20.73], [3.41, 3.41, 20.73], [2.11, 4.7, 21.99], [-2.11, 8.93, 21.99], [0.0, 3.41, 22.73], [-3.41, 6.81, 22.73], [5.52, 5.52, 23.48], [1.29, 1.29, 23.48], [3.41, 3.41, 24.73], [0.0, 0.0, 24.73], [-1.24, 8.1, 26.06], [1.35, 5.49, 25.92], [-3.42, 6.82, 26.66], [0.02, 3.38, 26.66], [2.05, 2.08, 27.54], [4.55, 4.7, 27.9], [6.61, 6.98, 28.7], [-3.41, 9.92, 28.97], [2.1, 3.87, 30.71], [-1.93, 8.46, 29.76], [-3.48, 6.73, 30.81], [-0.01, 10.23, 7.52], [-1.28, 5.43, 7.42], [1.26, 8.23, 7.43], [-3.41, 3.41, 8.86], [-0.01, 6.82, 8.6], [5.5, 8.07, 9.93], [-5.5, 5.57, 9.91], [3.4, 6.81, 10.73], [-0.0, 3.41, 10.62], [2.09, 8.93, 11.5], [-2.1, 4.7, 11.5], [0.0, 6.81, 12.73], [-3.41, 3.41, 12.73], [-4.7, 4.7, 13.98], [-2.11, 2.11, 13.98], [-0.0, 10.22, 14.73], [3.41, 6.81, 14.73], [-1.29, 5.52, 15.48], [1.29, 8.11, 15.48], [-3.41, 3.41, 16.73], [0.0, 6.81, 16.73], [-1.29, 1.29, 17.98], [1.29, 12.33, 17.98], [3.41, 6.81, 18.73], [-0.0, 10.22, 18.73], [2.11, 8.93, 19.48], [-2.11, 4.7, 19.48], [0.0, 6.81, 20.73], [-3.41, 3.41, 20.73], [2.11, 11.51, 21.99], [-2.11, 2.11, 21.99], [-0.0, 10.22, 22.73], [3.41, 6.81, 22.73], [-1.29, 5.52, 23.48], [1.29, 8.11, 23.48], [-3.41, 3.41, 24.73], [0.0, 6.81, 24.73], [5.47, 8.1, 25.96], [1.22, 12.33, 26.07], [3.43, 6.76, 26.76], [-0.12, 10.28, 26.84], [2.19, 8.95, 27.54], [-2.03, 4.75, 27.48], [0.26, 6.67, 28.63], [-3.41, 3.57, 28.72], [1.9, 11.71, 29.72], [-2.22, 2.49, 30.32], [3.14, 7.52, 31.4], [0.58, 1.28, 42.98], [-2.14, 2.65, 42.54], [5.34, 7.41, 41.15], [-0.1, 3.33, 41.25], [-2.15, 2.65, 39.65], [0.57, 1.28, 39.74], [-0.11, 3.33, 38.23], [5.34, 7.41, 38.22], [0.56, 1.29, 36.73], [-2.15, 2.67, 36.78], [5.33, 7.5, 35.31], [-0.21, 3.32, 35.17], [-2.32, 2.5, 33.44], [0.5, 1.29, 33.72], [-0.22, 3.39, 31.59], [5.55, 7.04, 32.34], [3.3, 6.73, 42.98], [0.58, 8.1, 42.54], [1.26, 6.05, 41.15], [2.62, 8.78, 41.25], [0.58, 8.1, 39.65], [3.3, 6.73, 39.74], [2.62, 8.78, 38.23], [1.26, 6.05, 38.22], [3.3, 6.72, 36.75], [0.59, 8.07, 36.76], [1.25, 6.06, 35.26], [2.67, 8.77, 35.33], [0.91, 8.19, 33.57], [3.35, 6.66, 33.84], [2.2, 9.98, 31.32], [1.23, 6.1, 32.23], [1.94, 10.82, 42.98], [-0.78, 12.18, 42.54], [-0.11, 10.14, 41.15], [-5.55, 6.05, 41.25], [-0.79, 12.18, 39.65], [1.94, 10.82, 39.74], [-5.56, 6.05, 38.23], [-0.11, 10.14, 38.22], [1.96, 10.84, 36.73], [-0.78, 12.18, 36.75], [-0.09, 10.06, 35.34], [-5.53, 6.07, 35.24], [-0.83, 12.17, 34.03], [1.95, 10.79, 33.85], [-5.59, 5.87, 32.09], [-0.25, 10.3, 32.57], [-2.15, 9.45, 42.98], [1.94, 4.01, 42.54], [-4.19, 8.78, 41.15], [3.99, 4.69, 41.25], [1.94, 4.01, 39.65], [-2.15, 9.46, 39.74], [3.98, 4.69, 38.23], [-4.19, 8.78, 38.22], [-2.16, 9.41, 36.72], [1.89, 4.01, 36.75], [-4.29, 8.82, 35.27], [3.91, 4.66, 35.31], [1.86, 4.0, 33.71], [-2.26, 9.52, 33.84], [4.02, 4.71, 31.89], [-4.33, 8.73, 32.26], [-0.78, 5.37, 42.98], [-3.51, 6.73, 42.54], [-2.83, 4.69, 41.15], [-1.46, 7.42, 41.25], [-3.51, 6.73, 39.65], [-0.79, 5.37, 39.74], [-1.47, 7.41, 38.23], [-2.83, 4.69, 38.22], [-0.78, 5.38, 36.71], [-3.48, 6.75, 36.69], [-2.74, 4.67, 35.2], [-1.34, 7.44, 35.13], [-3.52, 6.93, 33.77], [-0.66, 5.4, 33.63], [-1.39, 7.74, 32.01], [-2.84, 4.93, 32.56]], "relaxed_positions_A": [[-0.01, 3.42, 7.52], [-1.28, 12.24, 7.42], [1.26, 1.41, 7.43], [3.41, 3.41, 8.86], [-0.01, 0.01, 8.6], [-1.31, 8.07, 9.93], [1.31, 5.57, 9.91], [-3.41, 6.81, 10.73], [-0.0, 10.23, 10.62], [2.09, 2.12, 11.5], [-2.1, 11.51, 11.5], [0.0, 0.0, 12.73], [3.41, 3.41, 12.73], [2.11, 4.7, 13.98], [-2.11, 8.93, 13.98], [0.0, 3.41, 14.73], [-3.41, 6.81, 14.73], [5.52, 5.52, 15.48], [1.29, 1.29, 15.48], [3.41, 3.41, 16.73], [0.0, 0.0, 16.73], [-1.29, 8.11, 17.98], [1.29, 5.52, 17.98], [-3.41, 6.81, 18.73], [0.0, 3.41, 18.73], [2.11, 2.11, 19.48], [-2.11, 11.51, 19.48], [0.0, 0.0, 20.73], [3.41, 3.41, 20.73], [2.11, 4.7, 21.99], [-2.11, 8.93, 21.99], [0.0, 3.41, 22.73], [-3.41, 6.81, 22.73], [5.52, 5.52, 23.48], [1.29, 1.29, 23.48], [3.41, 3.41, 24.73], [0.0, 0.0, 24.73], [-1.24, 8.09, 26.04], [1.34, 5.49, 25.91], [-3.41, 6.8, 26.64], [0.03, 3.38, 26.69], [2.06, 2.05, 27.47], [4.55, 4.68, 27.76], [6.59, 6.95, 28.72], [-3.4, 9.91, 28.9], [2.1, 3.89, 30.6], [-1.86, 8.51, 29.65], [-3.49, 6.77, 30.78], [-0.01, 10.23, 7.52], [-1.28, 5.43, 7.42], [1.26, 8.23, 7.43], [-3.41, 3.41, 8.86], [-0.01, 6.82, 8.6], [5.5, 8.07, 9.93], [-5.5, 5.57, 9.91], [3.4, 6.81, 10.73], [-0.0, 3.41, 10.62], [2.09, 8.93, 11.5], [-2.1, 4.7, 11.5], [0.0, 6.81, 12.73], [-3.41, 3.41, 12.73], [-4.7, 4.7, 13.98], [-2.11, 2.11, 13.98], [0.0, 10.22, 14.73], [3.41, 6.81, 14.73], [-1.29, 5.52, 15.48], [1.29, 8.11, 15.48], [-3.41, 3.41, 16.73], [0.0, 6.81, 16.73], [-1.29, 1.29, 17.98], [1.29, 12.33, 17.98], [3.41, 6.81, 18.73], [0.0, 10.22, 18.73], [2.11, 8.93, 19.48], [-2.11, 4.7, 19.48], [0.0, 6.81, 20.73], [-3.41, 3.41, 20.73], [2.11, 11.51, 21.99], [-2.11, 2.11, 21.99], [0.0, 10.22, 22.73], [3.41, 6.81, 22.73], [-1.29, 5.52, 23.48], [1.29, 8.11, 23.48], [-3.41, 3.41, 24.73], [0.0, 6.81, 24.73], [5.47, 8.1, 25.94], [1.22, 12.32, 26.04], [3.42, 6.77, 26.76], [-0.09, 10.25, 26.84], [2.18, 8.93, 27.49], [-2.02, 4.73, 27.41], [0.29, 6.62, 28.68], [-3.39, 3.55, 28.68], [1.92, 11.7, 29.65], [-2.21, 2.44, 30.24], [3.11, 7.49, 31.32], [0.57, 1.29, 43.13], [-2.15, 2.66, 42.69], [5.33, 7.42, 41.3], [-0.11, 3.34, 41.4], [-2.16, 2.66, 39.8], [0.56, 1.29, 39.89], [-0.12, 3.34, 38.38], [5.33, 7.42, 38.37], [0.57, 1.29, 36.86], [-2.18, 2.67, 36.88], [5.33, 7.51, 35.35], [-0.23, 3.32, 35.26], [-2.35, 2.52, 33.47], [0.51, 1.34, 33.66], [-0.23, 3.36, 31.53], [5.55, 7.03, 32.31], [3.29, 6.74, 43.13], [0.57, 8.11, 42.69], [1.24, 6.06, 41.3], [2.61, 8.79, 41.4], [0.57, 8.11, 39.8], [3.29, 6.74, 39.89], [2.61, 8.79, 38.38], [1.25, 6.06, 38.37], [3.3, 6.74, 36.87], [0.57, 8.08, 36.89], [1.24, 6.1, 35.27], [2.63, 8.8, 35.38], [0.97, 8.21, 33.47], [3.36, 6.64, 33.79], [2.13, 9.96, 31.27], [1.21, 6.07, 32.17], [1.93, 10.83, 43.13], [-0.79, 12.2, 42.69], [-0.12, 10.15, 41.3], [-5.56, 6.06, 41.4], [-0.8, 12.19, 39.8], [1.93, 10.83, 39.89], [-5.57, 6.06, 38.38], [-0.12, 10.15, 38.37], [1.93, 10.87, 36.82], [-0.79, 12.19, 36.85], [-0.09, 10.04, 35.37], [-5.51, 6.09, 35.27], [-0.83, 12.19, 34.08], [1.93, 10.81, 33.81], [-5.58, 5.9, 32.08], [-0.27, 10.36, 32.55], [-2.16, 9.46, 43.13], [1.93, 4.02, 42.69], [-4.21, 8.79, 41.3], [3.98, 4.7, 41.4], [1.93, 4.02, 39.8], [-2.16, 9.47, 39.89], [3.97, 4.7, 38.38], [-4.2, 8.79, 38.37], [-2.17, 9.41, 36.81], [1.88, 4.04, 36.84], [-4.3, 8.84, 35.32], [3.9, 4.67, 35.37], [1.83, 4.01, 33.77], [-2.3, 9.57, 33.8], [4.03, 4.7, 31.85], [-4.28, 8.78, 32.24], [-0.79, 5.38, 43.13], [-3.52, 6.75, 42.69], [-2.84, 4.7, 41.3], [-1.47, 7.43, 41.4], [-3.52, 6.74, 39.8], [-0.8, 5.38, 39.89], [-1.48, 7.42, 38.38], [-2.84, 4.7, 38.37], [-0.8, 5.41, 36.84], [-3.49, 6.75, 36.8], [-2.77, 4.69, 35.23], [-1.33, 7.46, 35.17], [-3.5, 6.97, 33.75], [-0.7, 5.41, 33.59], [-1.4, 7.8, 31.96], [-2.87, 4.94, 32.52]], "largest_force_eV_per_A": 0.033}, "notes_on_the_results": {"warnings": ["Ag₂BaGeS₄'s bare levels, and so the dipole, are those of its partly filled plane, and may be far from a real surface's. So may the line-up, where the crystals hardly bond.", "The Fermi level has reached r²SCAN's own conduction band, whose carriers hold it back, so the barriers are less sure. The edges are read just behind the relaxed atoms.", "The joined cell has rearranged, moving an atom of Li in LiZn by 1.7 Å, and another search could end elsewhere.", "The crystals have begun to react or mix, and the values include that. These atoms have lost at least half of their shortest bonds to their own crystal, and are bonded to the other: 1 Ag of Ag₂BaGeS₄ (from S to Zn)."]}, "run_times": ["structure search with the learned potential PET-MAD and D3 (176 atoms): 281 s on 16 vCPUs (AMD EPYC).", "r²SCAN+rVV10 potentials and edges of a bulk crystal in our DFT code (8 atoms): 5 s on 16 vCPUs (AMD EPYC).", "HSE06 band edges of a bulk crystal in our DFT code (8 atoms): 12 s on 16 vCPUs (AMD EPYC).", "r²SCAN+rVV10 relaxation of a slab in our DFT code, 3 runs (80 to 176 atoms): 36 to 476 s each on 16 vCPUs (AMD EPYC, Intel Xeon).", "r²SCAN+rVV10 single point of a slab in our DFT code (176 atoms): 304 s on 60 vCPUs (Intel Xeon).", "r²SCAN+rVV10 single point of a slab in our DFT code, 2 runs (80 to 96 atoms): 41 to 132 s each on 16 vCPUs (AMD EPYC, Intel Xeon)."]}